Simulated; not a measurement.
{"formula": "AuGeP", "space_group": "C2", "property": "Seebeck coefficient against doping and temperature", "of": {"carriers": "electrons"}, "method": {"name": "Boltzmann equation at a constant relaxation time, on HSE06's bands with spin–orbit coupling, as our own script fitted them to its levels and r²SCAN's", "program": "The DFT code and BoltzTraP2 26.3.1", "known_error": "In our tests on 16 doped crystals with gaps under 1 eV in r²SCAN, it missed 66 measured coefficients by 20 μV/K in the median, and nine in ten by under 70."}, "notes": ["BoltzTraP2 interpolated the bands from 627 k-points that symmetry leaves distinct, and misses further points near the edges by about 1 meV.", "Each mass is that of one parabolic band with as many electrons and the same conductivity or Seebeck coefficient. Those are of the electrons alone, and count the undoped crystal's own among them.", "The values without an axis are for grains of all orientations side by side. In so low a symmetry the axes are the conductivity's principal ones, which are found anew at each doping and temperature.", "While one sign of carrier conducts, the coefficient depends on how the relaxation time changes with energy, and not on its length. The second set of values has scattering in proportion to the density of states, which in doped crystals missed measurements by more, nearly always falling short, and sometimes had the wrong sign.", "Doping only moves the Fermi level in the static crystal's bands, which is crude at 10²¹ per cm³. Phonon drag and polarons are left out, and whether the crystal can be so doped or so heated isn't calculated."], "caution": "Some of these results are doubtful; see the notes after them.", "structure": {"cell": {"a": 7.347, "b": 6.091, "c": 6.162, "beta": 119.51}, "sites": [["Au", "4c", 0.2456, 0, 0.2577], ["Ge", "4c", 0.1901, 0.381, 0.0845], ["P", "4c", 0.1723, 0.1295, 0.579]], "relaxed_in": "r²SCAN", "starting_structure": "a guess, made by putting other elements into another crystal's structure, and relaxing or resizing it with learned potentials"}, "values": {"net_doping_per_cm3": [1e+18, 1e+19, 1e+20, 1e+21], "seebeck_coefficient_microvolt_per_K": {"300 K": [-353, -180, -79, -49], "600 K": [-477, -305, -161, -88], "900 K": [-85, -367, -233, -118]}, "seebeck_coefficient_with_scattering_by_density_of_states_microvolt_per_K": {"300 K": [-278, -102, -21, -9], "600 K": [-376, -193, -54, -13], "900 K": [-210, -252, -99, -26]}, "seebeck_coefficient_by_axis_microvolt_per_K": {"best conducting": {"300 K": [-356, -183, -81, -46], "600 K": [-482, -306, -157, -83], "900 K": [-62, -368, -225, -113]}, "second": {"300 K": [-353, -180, -78, -37], "600 K": [-477, -302, -155, -69], "900 K": [-314, -365, -221, -98]}, "third": {"300 K": [-340, -164, -70, -81], "600 K": [-451, -315, -212, -130], "900 K": [202, -372, -311, -161]}}, "conductivity_over_relaxation_time_1e18_per_ohm_m_s": {"300 K": [0.11, 1.1, 9.3, 63], "600 K": [0.1, 0.96, 8.5, 61], "900 K": [0.3, 0.87, 7.6, 58]}, "conductivity_over_relaxation_time_by_axis_1e18_per_ohm_m_s": {"best conducting": {"300 K": [0.19, 1.8, 16, 100], "600 K": [0.17, 1.6, 15, 96], "900 K": [0.5, 1.4, 13, 91]}, "second": {"300 K": [0.12, 1.1, 9.7, 56], "600 K": [0.1, 1.0, 8.8, 53], "900 K": [0.25, 0.88, 7.6, 49]}, "third": {"300 K": [0.032, 0.3, 1.9, 34], "600 K": [0.027, 0.25, 2.1, 34], "900 K": [0.16, 0.28, 2.6, 34]}}, "undoped_seebeck_coefficient_microvolt_per_K": {"300 K": 60, "600 K": 61, "900 K": 56}, "undoped_seebeck_coefficient_with_scattering_by_density_of_states_microvolt_per_K": {"300 K": -406, "600 K": -229, "900 K": -137}, "undoped_seebeck_coefficient_by_axis_microvolt_per_K": {"best conducting": {"300 K": 284, "600 K": 143, "900 K": 93}, "second": {"300 K": -790, "600 K": -406, "900 K": -265}, "third": {"300 K": 473, "600 K": 437, "900 K": 329}}, "undoped_conductivity_over_relaxation_time_1e18_per_ohm_m_s": {"300 K": 2.3e-05, "600 K": 0.021, "900 K": 0.3}, "undoped_conductivity_over_relaxation_time_by_axis_1e18_per_ohm_m_s": {"best conducting": {"300 K": 4.3e-05, "600 K": 0.037, "900 K": 0.5}, "second": {"300 K": 1.6e-05, "600 K": 0.015, "900 K": 0.21}, "third": {"300 K": 1e-05, "600 K": 0.011, "900 K": 0.18}}, "undoped_carriers_of_each_sign_per_cm3": {"300 K": 100000000000000.0, "600 K": 1e+17, "900 K": 1.7e+18}, "fermi_level_above_the_conduction_band_bottom_eV": {"300 K": [-0.04, 0.04, 0.18, 0.41], "600 K": [-0.14, -0.02, 0.14, 0.39], "900 K": [-0.23, -0.11, 0.09, 0.37]}, "conductivity_mass_in_electron_masses": {"300 K": [0.25, 0.26, 0.3, 0.45], "600 K": [0.29, 0.29, 0.33, 0.46], "900 K": [0.34, 0.34, 0.37, 0.49]}, "seebeck_mass_in_electron_masses": {"300 K": [0.34, 0.37, 0.59, 1.7], "600 K": [0.5, 0.53, 0.73, 1.5], "900 K": [0.75, 0.76, 0.92, 1.5]}, "highest_power_factor_over_relaxation_time_1e10_W_per_m_K2_s": {"300 K": 15, "600 K": 47, "900 K": 81}, "doping_at_that_power_factor_per_cm3": {"300 K": 1e+21, "600 K": 1e+21, "900 K": 1e+21}, "seebeck_coefficient_at_that_power_factor_microvolt_per_K": {"300 K": -49, "600 K": -88, "900 K": -118}, "with_a_coefficient_of_at_least_100_microvolt_per_K": {"highest_power_factor_over_relaxation_time_1e10_W_per_m_K2_s": {"300 K": 5.3, "600 K": 45}, "doping_at_that_power_factor_per_cm3": {"300 K": 5e+19, "600 K": 7e+20}, "seebeck_coefficient_at_that_power_factor_microvolt_per_K": {"300 K": -102, "600 K": -100}}, "gap_of_these_bands_eV": 0.57}, "ground_state": {"method": "r²SCAN", "program": "dft", "energy_above_hull_meV_per_atom": 35, "magnetic_order": "none"}, "notes_on_the_results": {"notes": ["The bands are r²SCAN's, corrected by a fit to HSE06's own levels at 62 k-points. Near the edges the fit misses a point that is left out of it by about 4 meV, on average.", "The bands have a gap of 0.57 eV, against a gap of 0.39 eV in r²SCAN with spin–orbit coupling. HSE06 was made self-consistent on a thin k-mesh, which can widen a narrow gap by about 0.05 eV.", "Within 0.3 eV of their bottom, the conduction bands have minima at a point near k = (0.55, 0, −0.68) (2 valleys, in one spin–orbit branch), at a point near k = (0.55, 0, −0.68) (2 valleys, in one spin–orbit branch, 0.08 eV higher), at a point near k = (0.29, 0.6, −0.42) (4 valleys, in one spin–orbit branch, 0.27 eV higher) and at a point near k = (0.14, 0, 0.15) (2 valleys, in one spin–orbit branch, 0.29 eV higher). Here k is in the reciprocal axes of the conventional cell. Valleys with a barrier of under 15 meV between them count as one. Where the coupling parts the spins, a valley that is named for a point may lie beside it.", "The undoped crystal's own electrons and holes change the coefficient by 10 μV/K or more up to 10¹⁸ per cm³ at 600 K and up to 10¹⁹ at 900 K, and the second set's often at heavier doping and lower temperature too. Those values hang on the gap, and on giving electrons and holes the same relaxation time.", "The undoped values hang on the gap, and the coefficient above all on the assumption that electrons and holes have the same relaxation time. At 300, 600 and 900 K the two sets disagree even in its sign, so the bands alone don't settle it. At 300 K they hold only for a perfect crystal, since a real one's defects can outnumber so few carriers. At 300 K the coefficient can be tens of μV/K off, since the sums count no state over 18 kT from the Fermi level.", "The highest power factor is sought among the dopings of 10¹⁷ to 10²¹ per cm³ that give the coefficient the carriers' own sign, and leave the Fermi level within 0.5 eV of the gap. At 300, 600 and 900 K it is still rising at one of those limits. At 300 and 600 K its coefficient is under 100 μV/K in size, so the carriers' own conduction of heat would leave a poor thermoelectric.", "The remaining notes are on the crystal's structure and ground state.", "The crystal lies 35 meV per atom above another structure of this formula, one from our own calculations in space group Cc.", "In r²SCAN, a gap as narrow as this crystal's is often half the real one, or less."]}, "run_times": {"this_property": ["r²SCAN+SOC single point with band energies, 8 runs (6 atoms, 144 k-points): from 13 s (bands at 31 k-points) to 46 s (bands at 150 k-points) on 16 vCPUs, summing to 3.5 min.", "Gaussian-process model of a hybrid's correction to the bands, 3 runs: 1 to 2 s each on 4 vCPUs (AMD EPYC), summing to 5 s.", "HSE06+SOC single point with band energies, 2 runs (6 atoms, 36 k-points, light settings): 1.7 min (bands at 20 k-points) and 2.0 min (bands at 28 k-points) on 16 vCPUs (Intel Xeon).", "BoltzTraP2, band interpolation and Boltzmann transport (6 atoms, 10 bands, 627 irreducible k-points): 10 s on 4 vCPUs (AMD EPYC).", "BoltzTraP2, band interpolation and search for valleys (6 atoms, 10 bands, 627 irreducible k-points): 7 s on 4 vCPUs (AMD EPYC).", "Together these used 1.9 vCPU-hours."]}}